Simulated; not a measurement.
{"material": "Pm-3m ScAl₃(110) on P-4m2 Ga₂AsP(100) [zincblende (110)]", "family": "metals on semiconductors and insulators", "design": {"substrate": "Ga2AsP", "film": "ScAl3", "fit": 1}, "method": "One abrupt interface between two stoichiometric slabs in vacuum, at 0 K, with the film strained to the substrate. Indices are on the axes of each space group's standard setting. Each crystal was relaxed beforehand in r²SCAN+rVV10 in VASP. The learned potential PET-MAD ranked its faces and endings, and with D3 chose the arrangement, and but for magnetic metals and some other magnets set the film's thinning and inner displacements and each slab's far face, which DFT holds as they are. r²SCAN+rVV10 in our DFT code (PAW, 480 eV, dipole correction) relaxed up to 6 Å on each side of the interface, and the same atoms of each slab alone, for up to three pairs of endings. The values are those of the pair with the highest work of separation less the cost of its two cuts, which is the potential's less what the bare slabs gain in DFT. Band edges are those of the unstrained bulk crystals in HSE06, plus any spin–orbit shift from r²SCAN in VASP, lined up by the atoms' potentials in each slab's middle, and followed to the interface along any field there.", "check_against_measurements": {"summary": "The barriers were compared with published measurements on 249 pairs, whatever face was measured and with a pair's two barriers related by its measured gap, and were 0.45 eV off for electrons and 0.53 for holes (root mean square), with the largest misses on wide gaps. Their differences between two substrates under one metal beat predicting none, though for electrons only narrowly without the gaps of over 5 eV, but those between two metals on one substrate didn't: they were 0.44 eV off against 0.38, though 70% of those measured at 0.2 eV or more had the right sign. The works were compared with those of 62 pairs, mostly from liquid drops on ceramics or glass and then raised by 28% (the median by which the solid metals' calculated surface energies exceed their liquids' measured surface tensions), and were 0.76 J/m² too high on average, most of all on nitrides, SiC and diamond, and their differences were worse than predicting none (1.04 against 0.54 J/m²). The dipole is unchecked. Where two metals' barriers were calculated to differ by 0.65 eV or more, the measured difference was typically a third of that, so a ranking of metals is the calculation's, and may not hold in real contacts. The 25 electron barriers that were calculated at 0.6 eV or less, with 1.5 eV or more for holes, were 0.5 eV too low on average. About a fifth of the library was added after this comparison: most of its magnets, ordered alloys and semimetals, every crystal of over 24 atoms, and those with Pr, Nd or a noble gas. Eleven electron barriers with those metals, seven of them Cr's, were then 0.77 eV off, or 0.43 without Cr on BN, which was 2.2 eV too low. Three more were stopped unfinished.", "properties": {"electron barrier": {"bar": "missed, with an error in a change of substrate of 0.63 eV, against a bar of 0.40 and 1.31 for predicting no change", "least_change_taken_as_resolved": "0.65 eV"}, "hole barrier": {"bar": "missed, with an error in a change of substrate of 0.80 eV, against a bar of 0.40 and 1.71 for predicting no change", "least_change_taken_as_resolved": "0.8 eV"}}, "failed": {"a barrier's change between two metals on one substrate": "an error of 0.44 eV, against a bar of 0.40 and 0.38 for predicting no change", "work of separation": "an error in a change of 1.04 J/m², against a bar of 0.45 and 0.54 for predicting no change"}}, "known_limit": "Against measurements of liquid metals on crystals with a gap, this method's works of separation did worse than predicting no change. They are those of ideal, clean faces, and can be many times the measured ones, above all on diamond, SiC and nitrides.", "warnings": ["Under this face, Ga₂AsP's ordered cell has planes with unlike shares of As and P, where a random alloy's are alike. So its bare levels and the values belong to this ordering and ending, and needn't be the alloy's.", "Ga₂AsP is a small ordered cell, which stands for a crystal whose mixed atoms are usually disordered. Its gap and band edges may differ from a random one's by a few tenths of an eV.", "Nothing tests how far the two crystals would react in time, or whether this interface could be grown. Other faces, endings or oxygen contents can give very different values."], "substrate": {"formula": "Ga2AsP", "space_group": "P-4m2", "lattice_lengths_A": [3.912, 3.912, 5.561], "face": "(100)", "cells_in_the_ending": 1, "outer_planes_before_relaxing": "GaP, GaAs at 2.0 Å", "on_the_relaxed_bare_face": "each element's outermost atom lies at a depth of 0.0 Å for P, 0.5 Å for Ga and 2.1 Å for As", "hse06_gap_eV": 1.76, "r2scan_rvv10_gap_without_spin_orbit_coupling_eV": 1.45, "spin_orbit_coupling_included": true, "bare_ionisation_energy_eV": 5.4, "bare_electron_affinity_eV": 3.64}, "film": {"formula": "ScAl3", "space_group": "Pm-3m", "lattice_lengths_A": [4.079, 4.079, 4.079], "face": "(110)", "cells_in_the_ending": 1, "outer_planes_before_relaxing": "ScAl, Al₂ at 1.4 Å, ScAl at 2.9 Å", "on_the_relaxed_bare_face": "each element's outermost atom lies at a depth of 0.0 Å for Sc and 0.0 Å for Al", "note": "The lattice lengths are the unstrained crystal's, and the bare levels the strained film's.", "bare_work_function_eV": 3.42}, "fit": "1 cell of ScAl₃(110) on 1 of Ga₂AsP(100), with [001] along [010], in 21.8 Å² and 40 atoms; the film is strained by −3.6% and −4.1% in the plane and +2.4% along its normal", "values": {"electron_barrier_eV": 1.26, "hole_barrier_eV": 0.5, "work_of_separation_J_per_m2": 2.0, "shortest_distance_across_A": 2.53, "interface_dipole_eV": -1.48}, "standard_errors": {}, "definitions": {"electron_barrier_eV": "The substrate's conduction edge less the Fermi level.", "hole_barrier_eV": "The Fermi level less the substrate's valence edge.", "work_of_separation_J_per_m2": "The energy to part the interface into two relaxed slabs, with the film still strained.", "shortest_distance_across_A": "The shortest distance between an atom of the substrate and one of the film.", "interface_dipole_eV": "How far joining raises the film's levels against the substrate's, from where a common vacuum level puts them."}, "search": ["the learned potential PET-MAD, with D3's dispersion, relaxed 32 placings of 4 pairs of endings, and has a work of separation of 2.17 J/m² for this one", "Ga₂AsP ends, before relaxing and in one cell of its face, in GaP, GaAs at 2.0 Å", "ScAl₃ ends, before relaxing and in one cell of its face, in ScAl, Al₂ at 1.4 Å, ScAl at 2.9 Å", "Ga₂AsP's indices are on its ordered cell's axes, and its (100) is the (110) face of its parent zincblende"], "other_endings": ["in the same DFT with Ga₂AsP ending in GaAs, GaP at 2.0 Å, which ranks 0.10 J/m² behind: electron barrier 1.27 eV, hole barrier 0.49 eV, dipole −1.47 eV and work of separation 1.89 J/m², with a bare ionisation energy of 5.38 eV for Ga₂AsP and Al–Ga nearest across (its joined cell's furthest atom, of Sc, moved 0.23 Å)", "in the same DFT with ScAl₃ ending in Al₂, ScAl at 1.4 Å, Al₂ at 2.9 Å, which ranks 0.50 J/m² behind: electron barrier 0.71 eV, hole barrier 1.05 eV, dipole −0.23 eV and work of separation 1.50 J/m², with a bare work function of 4.12 eV for ScAl₃ and Al–P nearest across (its joined cell's furthest atom, of Ga, moved 0.26 Å)"], "bonding": "shortest distance across 2.53 Å (Al–Ga, the film's atom first); contacts within 1.17 times their covalent radii and 0.7 Å of both atoms' shortest: Al–Ga 4.6 per nm² at 2.53 Å, Sc–P 9.2 per nm² at 2.81–2.82 Å, Sc–Ga 4.6 per nm² at 2.84 Å", "structure": {"cell_A": [[3.912, 0.0, 0.0], [0.0, 5.561, 0.0], [0.0, 0.0, 48.0]], "symbols": "Ga As Ga P Ga As Ga P Ga As Ga P Ga As Ga P Ga As Ga P Ga As Ga P Al Al Sc Al Al Al Sc Al Al Al Sc Al Al Al Sc Al", "substrate_atoms": 24, "positions_from_the_learned_potential_A": [[1.96, 4.55, 7.57], [0.0, 0.17, 6.83], [0.01, 1.43, 8.96], [1.96, 2.78, 9.1], [1.96, 4.15, 11.05], [0.0, 0.04, 11.0], [0.0, 1.44, 12.98], [1.96, 2.78, 12.98], [1.96, 4.12, 14.94], [0.0, 0.0, 14.94], [0.0, 1.44, 16.89], [1.96, 2.78, 16.89], [1.96, 4.12, 18.85], [0.0, 0.0, 18.85], [0.0, 1.44, 20.81], [1.96, 2.78, 20.81], [1.96, 4.12, 22.76], [0.0, 0.0, 22.76], [3.91, 1.44, 24.71], [1.95, 2.78, 24.71], [1.95, 4.09, 26.68], [3.91, 5.53, 26.66], [3.9, 1.33, 28.61], [1.94, 2.83, 28.66], [1.94, 2.06, 41.17], [1.94, 4.74, 41.16], [3.9, 0.62, 39.63], [3.9, 3.4, 39.85], [1.94, 4.78, 38.24], [1.94, 2.03, 38.24], [3.9, 3.41, 36.74], [3.9, 0.62, 36.74], [1.94, 2.03, 35.26], [1.94, 4.78, 35.26], [3.9, 0.63, 33.86], [3.9, 3.41, 33.76], [1.94, 4.75, 32.28], [1.94, 2.02, 32.33], [3.9, 3.34, 30.6], [3.9, 0.56, 31.01]], "relaxed_positions_A": [[1.96, 4.55, 7.57], [0.0, 0.17, 6.83], [0.01, 1.43, 8.96], [1.96, 2.78, 9.1], [1.96, 4.15, 11.05], [0.0, 0.04, 11.0], [0.0, 1.44, 12.98], [1.96, 2.78, 12.98], [1.96, 4.12, 14.94], [0.0, 0.0, 14.94], [0.0, 1.44, 16.89], [1.96, 2.78, 16.89], [1.96, 4.12, 18.85], [0.0, 0.0, 18.85], [0.0, 1.44, 20.81], [1.96, 2.78, 20.81], [1.96, 4.12, 22.76], [0.0, 0.0, 22.76], [3.91, 1.45, 24.71], [1.95, 2.78, 24.71], [1.95, 4.09, 26.68], [3.91, 5.54, 26.65], [3.9, 1.33, 28.62], [1.95, 2.84, 28.66], [1.94, 2.04, 41.24], [1.94, 4.72, 41.24], [3.9, 0.6, 39.71], [3.9, 3.38, 39.93], [1.94, 4.75, 38.32], [1.95, 2.01, 38.32], [3.9, 3.38, 36.82], [3.9, 0.6, 36.82], [1.94, 2.0, 35.33], [1.94, 4.76, 35.33], [3.9, 0.6, 33.89], [3.9, 3.38, 33.84], [1.94, 4.75, 32.33], [1.95, 2.01, 32.35], [3.9, 3.36, 30.62], [3.9, 0.57, 31.04]], "largest_force_eV_per_A": 0.01}, "run_times": ["structure search with the learned potential PET-MAD and D3 (40 atoms): 107 s on 16 vCPUs (Intel Xeon).", "r²SCAN+rVV10 potentials and edges of a bulk crystal in our DFT code (4 atoms): 7 s on 16 vCPUs (Intel Xeon).", "HSE06 band edges of a bulk crystal in our DFT code (4 atoms): 6 s on 16 vCPUs (AMD EPYC).", "r²SCAN+rVV10 relaxation of a slab in our DFT code, 7 runs (16 to 40 atoms): 28 to 128 s each on 16 vCPUs (Intel Xeon).", "r²SCAN+rVV10 single point of a slab in our DFT code, 7 runs (16 to 40 atoms): 14 to 81 s each on 16 vCPUs (Intel Xeon)."]}